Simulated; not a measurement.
{"property": "local vibrational modes of a defect", "host": "α-quartz SiO₂", "formula": "SiO2", "defect": "As on a site of Si paired with B on a site of Si", "symbol": "As_Si–B_Si", "charge": "0", "space_group_of_the_host": "P3_221", "series": ["Local modes of B on a site of Si paired with another defect, in α-quartz SiO₂", "Local modes of As_Si–B_Si in α-quartz SiO₂, by charge", "Local modes of As_Si–B_Si(0) across hosts"], "method": "Every value is calculated by DFT, and not measured, in the plane-wave PAW program VASP 6.6.1, and is in the meta-GGA r²SCAN unless it's under another method's name. The cell has 72 sites, on the lattice of r²SCAN in our DFT code, with one mean-value k-point, a cutoff of 500 eV and the PAW files As_GW, B_GW, O_GW_new and Si. Each run began with a rough one in PBEsol. The form and spin that it starts from were the lowest at this charge in HSE06, in a search of many sites, shapes and spins in our DFT code, on an earlier build, in which this charge is stable for some Fermi levels. That leaves out states whose carrier spreads into the host's bands. Such a search misses a lower form in about 4% of cases. r²SCAN relaxed that start, and moved the light atom (B#1) by ±0.02 Å along three axes. The other force constants began as the perfect supercell's in r²SCAN, with guessed springs for new bonds. Those that a local mode needs were then calculated, by further moves along it, until at least 95% of it lay along calculated moves. That analysis is by our own code. To compare methods, the screened hybrid HSE06 and the GGAs PBEsol and RPBE were each set to relax the defect in that cell, and to move it there along the highest of those modes, up to three (only the highest of a degenerate set), allowing for a small change in their shape. All keep that one lattice. Each method's own would change its values. There is no dispersion term, spin–orbit coupling, temperature or zero-point expansion of the lattice.", "lab_check": "For modes of heavier atoms, r²SCAN passed a check against 45 measured lines in semiconductors, with none in an oxide. It found no mode for one. Its harmonic values of the rest were 2.0% off on average and 9% at worst, and its changes between defects in one host were 8% off, with the right sign in 269 of the 270 that were over 3%. HSE06 was about 2% off, and PBEsol and RPBE 3 to 4% too low. Over both H and heavier atoms, 45 isotope shifts were 4.6% off. Most of the measured lines were read in abstracts, reviews and tables, and no mode in a gap of the host's bands was among them.", "known_error": "In 95 defects in oxides, nitrides and other crystals with wide gaps, a cell of about twice this size changed local modes by 0.5% on average and 2.6% at most, but for one that relaxed otherwise. A 2×2×2 k-mesh changed those of about 120 defects by 0.2% on average and 3% at most. Harder PAW files at 950 eV changed 115 defects' modes by 0.5% on average and 7% at most. Moving every atom changed three defects' by at most 0.2%. A mode near a band's edge can count as local in one cell and not in another, and one can be missed if it's weakly localised, above all in a gap, or if it lies mostly on a displaced neighbour. Under 1,000 cm⁻¹ HSE06's values, which come from its forces, are now and then rough. ", "definitions": "A local mode here lies outside the perfect crystal's phonon bands (over 1% above their top, or in a gap and 2.5% clear of them), and has at least 30% of its kinetic energy on the light atoms and their neighbours. The defect's other atoms may have modes of their own, which are given apart, and only where they were calculated and lie over 2% above the bands. The point group is that of the atoms within about 3 Å of the defect, to 0.05 Å. Modes that it makes degenerate are given as one, at their mean, since the cell's shape and its k-points can split them, and can lower the point group too. Wavenumbers are harmonic unless they're called anharmonic, and are for each element's commonest isotope. Whether a mode shows in infrared absorption or Raman scattering isn't calculated. A light atom's force constants and own wavenumbers are with every other atom held, along its three principal axes, and aren't lines of a spectrum. Its quartiles are those of the wavenumbers among which its kinetic energy along that axis is shared once all atoms move. Inside the host's bands these are rough, since they rest mostly on the perfect crystal's force constants, and are no sharp lines. A small v is a vacancy.", "notes": ["In the search r²SCAN preferred a somewhat different structure, so in r²SCAN this one may be metastable."], "structure_in_r²SCAN": {"shape": "One As lies on a 4-fold site of Si, with 4 O at 1.64 to 1.71 Å. One B lies on a 4-fold site of Si, with 4 O at 1.42 to 1.73 Å. Those two atoms are 3.10 Å apart.", "point_group": "C1", "atoms_Å": {"B#1": "0.000 0.000 0.000", "O#2": "-0.788 0.982 0.647", "O#3": "-0.726 -1.156 -0.385", "O#4": "0.923 0.468 -0.976", "O#5": "1.031 -0.500 1.296", "As#6": "1.502 -1.969 1.858", "Si#7": "1.472 1.837 -1.591", "Si#8": "-0.859 -2.233 -1.561", "Si#9": "-0.887 2.054 1.824"}, "largest_force_left_eV/Å": 0.005}, "electrons_in_r²SCAN": {"net_spin_μB": 0, "least_gap_within_one_spin_at_the_k_point_eV": 5.11, "energies_of_other_net_spins_above_it_unrelaxed_eV": {"2 μB": 5.43}}, "top_of_the_host's_phonon_bands_in_r²SCAN": "1226 cm⁻¹, from the force constants of a perfect cell of 144 sites. Those lack the long-range field of the longest longitudinal optical waves, which may lie higher, or in a gap. Without that field a gap among the optical bands can also close, and a mode in it then isn't listed.", "local_modes": [{"r²SCAN_wavenumber_cm⁻¹": 954, "degeneracy": 1, "lies": "in the gap between the host's phonon bands, from 861 to 1062 cm⁻¹", "shares_of_its_kinetic_energy": {"B#1": 0.28, "O#5": 0.22, "Si#9": 0.09, "Si#7": 0.08, "O#2": 0.07, "O#4": 0.06, "As#6": 0.05, "O#3": 0.03}, "moves_for_a_longest_of_1": {"B#1": "-0.89 0.02 0.45", "O#2": "0.15 0.25 0.31", "O#3": "0.17 -0.11 -0.21", "O#4": "0.06 -0.38 0.06", "O#5": "-0.19 0.64 -0.32", "As#6": "0.07 -0.14 0.05", "Si#7": "0.09 0.30 -0.14", "Si#8": "0.00 0.09 0.12", "Si#9": "0.01 -0.24 -0.26"}, "changes_of_bonds_with_those_moves": {"B#1–O#2": -0.49, "B#1–O#3": -0.26, "B#1–O#4": 0.75, "B#1–O#5": -0.33}, "direction_of_B#1's_move": "63° from the c axis", "isotopes_in_r²SCAN": [{"change": "¹⁰B in place of ¹¹B at B#1", "wavenumber_cm⁻¹": 967, "shift_cm⁻¹": 13.7}, {"change": "¹⁸O in place of ¹⁶O at O#5", "wavenumber_cm⁻¹": 951, "shift_cm⁻¹": -3.1}], "by_method_cm⁻¹": {"r²SCAN": 954, "HSE06": 962, "PBEsol": 926, "RPBE": 919}, "methods'_range_as_%_of_their_mean": 4.6}, {"r²SCAN_wavenumber_cm⁻¹": 942, "degeneracy": 1, "lies": "in the gap between the host's phonon bands, from 861 to 1062 cm⁻¹", "shares_of_its_kinetic_energy": {"O#5": 0.47, "B#1": 0.14, "Si#7": 0.12, "As#6": 0.11, "O#4": 0.09}, "moves_for_a_longest_of_1": {"B#1": "-0.31 -0.28 0.52", "O#2": "0.00 0.08 -0.07", "O#3": "0.09 0.04 -0.17", "O#4": "-0.15 -0.40 0.07", "O#5": "0.35 -0.86 0.37", "As#6": "-0.07 0.19 -0.09", "Si#7": "0.14 0.32 -0.16", "Si#8": "-0.01 0.04 0.06", "Si#9": "0.01 -0.05 -0.03"}, "changes_of_bonds_with_those_moves": {"B#1–O#2": -0.2, "B#1–O#3": -0.27, "B#1–O#4": 0.37, "B#1–O#5": 0.44}, "isotopes_in_r²SCAN": [{"change": "¹⁰B in place of ¹¹B at B#1", "wavenumber_cm⁻¹": 946, "shift_cm⁻¹": 3.7}, {"change": "¹⁸O in place of ¹⁶O at O#5", "wavenumber_cm⁻¹": 907, "shift_cm⁻¹": -35.4}], "by_method_cm⁻¹": {"r²SCAN": 942, "HSE06": 952, "PBEsol": 897, "RPBE": 888}, "methods'_range_as_%_of_their_mean": 6.9}, {"r²SCAN_wavenumber_cm⁻¹": 938, "degeneracy": 1, "lies": "in the gap between the host's phonon bands, from 861 to 1062 cm⁻¹", "shares_of_its_kinetic_energy": {"B#1": 0.33, "Si#8": 0.22, "O#3": 0.14, "Si#9": 0.13, "O#2": 0.07, "O#5": 0.02}, "moves_for_a_longest_of_1": {"B#1": "0.13 0.91 0.39", "O#2": "-0.06 0.20 0.32", "O#3": "0.02 0.31 0.44", "O#4": "0.04 -0.07 -0.11", "O#5": "0.00 -0.21 0.00", "Si#7": "-0.04 -0.04 0.06", "Si#8": "-0.06 -0.35 -0.36", "Si#9": "0.04 -0.27 -0.29"}, "changes_of_bonds_with_those_moves": {"B#1–O#2": -0.42, "B#1–O#3": 0.54}, "direction_of_B#1's_move": "67° from the c axis", "isotopes_in_r²SCAN": [{"change": "¹⁰B in place of ¹¹B at B#1", "wavenumber_cm⁻¹": 952, "shift_cm⁻¹": 13.7}], "by_method_cm⁻¹": {"r²SCAN": 938, "HSE06": 949, "PBEsol": 919, "RPBE": 910}, "methods'_range_as_%_of_their_mean": 4.2}], "light_atoms_in_r²SCAN": [{"atom": "B#1", "neighbours_Å": {"O#2": 1.416, "O#3": 1.418, "O#4": 1.423, "O#5": 1.73}, "principal_axes": [{"axis": "-0.01 -0.90 -0.43", "force_constant_eV/Å²": 39.4, "own_wavenumber_cm⁻¹": 987, "quartiles_cm⁻¹": [940, 940, 1200]}, {"axis": "0.80 0.25 -0.55", "force_constant_eV/Å²": 36.8, "own_wavenumber_cm⁻¹": 953, "quartiles_cm⁻¹": [940, 950, 1100]}, {"axis": "0.60 -0.35 0.72", "force_constant_eV/Å²": 9.77, "own_wavenumber_cm⁻¹": 491, "quartiles_cm⁻¹": [200, 490, 590]}]}], "bonds_by_method_Å": {"mean from B#1 to O#2, O#3 and O#4": {"r²SCAN": 1.419, "HSE06": 1.423, "PBEsol": 1.432, "RPBE": 1.434}}, "host_crystal": {"primitive_cell_Å": ["4.9192 0.0000 0.0000", "-2.4596 4.2602 0.0000", "0.0000 0.0000 5.4160"], "supercell_matrices": {"72 sites": [[-1, -2, -1], [1, 2, -1], [2, 0, -1]]}}, "run_times": ["r²SCAN relaxation, force constants and local modes, in VASP, in the small cell (72 atoms): 3,090 s on 16 vCPUs (AMD EPYC).", "HSE06 relaxation and displacements, in VASP, in the small cell (72 atoms): 4,139 s on 16 vCPUs (AMD EPYC).", "PBEsol relaxation and displacements, in VASP, in the small cell (72 atoms): 248 s on 16 vCPUs (Intel Xeon).", "RPBE relaxation and displacements, in VASP, in the small cell (72 atoms): 393 s on 16 vCPUs (Intel Xeon).", "r²SCAN single point at another spin, in VASP, in the small cell (72 atoms): 93 s on 16 vCPUs (AMD EPYC)."]}